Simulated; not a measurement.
{"formula": "Ba4PaRu3O12", "space_group": "Cm", "property": "phonon spectrum", "method": {"name": "harmonic phonons by finite displacements in r²SCAN", "program": "Our DFT code for the forces and phonopy 4.13 for the dynamical matrices, with our own scripts for the force constants, their interpolation and the sums", "known_error": "In our tests of r²SCAN, 11 of 136 crystals with a measured structure had an imaginary mode, and in 7 crystals whose lowest mode was at 20i to 73i cm⁻¹, VASP's lay within 9 cm⁻¹ of it. Those tests had phonopy's usual interpolation, and not this one, which hasn't been tested against measurement. It's least sure for the softest sound waves, which it can make too stiff or too soft, above all in layers, chains or molecules."}, "notes": ["The force constants are from frozen waves at 6 distinct wavevectors, on a superlattice that is at least 11 Å across.", "The zone's boundary is listed only where a wave doubles the cell.", "A negative frequency is an imaginary one.", "Wavevectors q are in the reciprocal axes of the conventional cell.", "The vibrations are calculated without spin–orbit coupling, which can shift them with such heavy atoms.", "The remaining notes are on the crystal's structure and ground state.", "The crystal's structure is within 0.1 Å of space group C2/m.", "Few compounds of Pa have been made, so a missing competing phase is likelier than usual.", "The magnetic orders were compared without spin–orbit coupling, which is strong on Ru, and can change which is lowest.", "r²SCAN can choose the wrong magnetic order, or give one to a crystal that really has none."], "caution": "Some of these results are doubtful; see the notes after them.", "values": {"has_imaginary_modes": true, "most_imaginary_frequency_cm-1": -413, "most_imaginary_at": "q = (1, 0, 0)", "highest_frequency_cm-1": 776, "optical_frequencies_at_gamma_cm-1": [-127, 61, 64, 71, 74, 75, 75, 79, 87, 91, 91, 98, 102, 111, 113, 117, 118, 123, 162, 175, 182, 188, 198, 215, 216, 218, 233, 246, 255, 264, 268, 291, 296, 299, 323, 328, 328, 336, 342, 357, 387, 392, 408, 444, 462, 482, 498, 499, 521, 525, 551, 555, 560, 571, 595, 616, 776], "frequencies_at_zone_boundary_cm-1": {"q = (1, 0, 0)": [-413, 34, 54, 57, 66, 71, 73, 85, 87, 91, 91, 96, 98, 98, 102, 113, 122, 125, 141, 157, 158, 161, 170, 171, 181, 189, 204, 228, 244, 252, 258, 262, 278, 288, 295, 296, 310, 311, 320, 328, 342, 352, 365, 394, 398, 423, 437, 454, 478, 487, 515, 522, 526, 553, 554, 577, 590, 593, 607, 759], "q = (0, 0, 1/2)": [-379, 32, 33, 46, 49, 53, 67, 72, 76, 80, 87, 94, 96, 98, 106, 109, 113, 117, 120, 122, 125, 137, 139, 182, 187, 213, 215, 222, 241, 242, 252, 265, 266, 270, 282, 286, 310, 326, 328, 332, 335, 342, 359, 392, 394, 408, 448, 474, 485, 502, 507, 516, 523, 542, 547, 568, 575, 596, 622, 776], "q = (1, 0, 1/2)": [-226, -101, 57, 62, 66, 71, 72, 79, 87, 91, 92, 94, 102, 102, 104, 108, 118, 121, 134, 143, 146, 149, 169, 199, 200, 201, 203, 208, 238, 240, 245, 273, 283, 284, 289, 303, 305, 310, 329, 330, 344, 350, 364, 386, 403, 424, 434, 451, 467, 503, 516, 525, 528, 545, 549, 570, 586, 605, 613, 760], "q = (1/2, 1/2, 0)": [-204, 55, 63, 65, 70, 72, 77, 82, 84, 87, 91, 94, 97, 100, 108, 116, 123, 132, 145, 147, 150, 166, 178, 194, 200, 202, 207, 212, 220, 243, 247, 263, 266, 274, 295, 301, 308, 312, 323, 325, 344, 359, 367, 383, 405, 418, 436, 455, 496, 514, 519, 530, 533, 537, 554, 569, 577, 603, 620, 761], "q = (1/2, 1/2, 1/2)": [-139, 56, 60, 64, 68, 73, 76, 83, 86, 87, 91, 93, 98, 101, 103, 120, 124, 130, 151, 158, 165, 169, 175, 180, 185, 190, 198, 220, 227, 246, 248, 259, 278, 282, 288, 291, 301, 316, 322, 329, 346, 353, 370, 387, 406, 415, 441, 455, 489, 513, 520, 523, 534, 555, 556, 570, 591, 600, 605, 759]}, "dispersion_cm-1": {"(ζ, 0, 0)": {"ζ = 0": [-127, 0, 0, 0, 61, 64, 71, 74, 75, 75, 79, 87, 91, 91, 98, 102, 111, 113, 117, 118, 123, 162, 175, 182, 188, 198, 215, 216, 218, 233, 246, 255, 264, 268, 291, 296, 299, 323, 328, 328, 336, 342, 357, 387, 392, 408, 444, 462, 482, 498, 499, 521, 525, 551, 555, 560, 571, 595, 616, 776], "ζ = 1/2*": [-307, 26, 39, 57, 62, 73, 73, 76, 81, 83, 91, 92, 97, 98, 102, 108, 113, 115, 126, 126, 151, 155, 164, 174, 199, 204, 212, 218, 219, 244, 256, 258, 271, 274, 294, 301, 311, 319, 322, 331, 335, 350, 358, 392, 395, 415, 441, 461, 482, 492, 514, 526, 528, 541, 551, 565, 583, 589, 617, 768], "ζ = 1": [-413, 34, 54, 57, 66, 71, 73, 85, 87, 91, 91, 96, 98, 98, 102, 113, 122, 125, 141, 157, 158, 161, 170, 171, 181, 189, 204, 228, 244, 252, 258, 262, 278, 288, 295, 296, 310, 311, 320, 328, 342, 352, 365, 394, 398, 423, 437, 454, 478, 487, 515, 522, 526, 553, 554, 577, 590, 593, 607, 759]}, "(0, ζ, 0)": {"ζ = 0": [-127, 0, 0, 0, 61, 64, 71, 74, 75, 75, 79, 87, 91, 91, 98, 102, 111, 113, 117, 118, 123, 162, 175, 182, 188, 198, 215, 216, 218, 233, 246, 255, 264, 268, 291, 296, 299, 323, 328, 328, 336, 342, 357, 387, 392, 408, 444, 462, 482, 498, 499, 521, 525, 551, 555, 560, 571, 595, 616, 776], "ζ = 1/2*": [-194, 49, 61, 66, 69, 70, 79, 83, 86, 88, 88, 94, 105, 106, 121, 122, 126, 137, 140, 145, 148, 163, 173, 187, 200, 200, 207, 209, 234, 240, 256, 260, 267, 284, 288, 297, 304, 311, 324, 328, 346, 351, 368, 384, 409, 412, 437, 456, 496, 508, 522, 530, 538, 543, 552, 567, 591, 592, 609, 763], "ζ = 1": [-413, 34, 54, 57, 66, 71, 73, 85, 87, 91, 91, 96, 98, 98, 102, 113, 122, 125, 141, 157, 158, 161, 170, 171, 181, 189, 204, 228, 244, 252, 258, 262, 278, 288, 295, 296, 310, 311, 320, 328, 342, 352, 365, 394, 398, 423, 437, 454, 478, 487, 515, 522, 526, 553, 554, 577, 590, 593, 607, 759]}, "(0, 0, ζ)": {"ζ = 0": [-127, 0, 0, 0, 61, 64, 71, 74, 75, 75, 79, 87, 91, 91, 98, 102, 111, 113, 117, 118, 123, 162, 175, 182, 188, 198, 215, 216, 218, 233, 246, 255, 264, 268, 291, 296, 299, 323, 328, 328, 336, 342, 357, 387, 392, 408, 444, 462, 482, 498, 499, 521, 525, 551, 555, 560, 571, 595, 616, 776], "ζ = 1/4*": [-291, 16, 19, 44, 52, 59, 66, 72, 79, 84, 87, 90, 92, 92, 96, 102, 110, 110, 114, 122, 127, 162, 164, 175, 182, 212, 214, 217, 232, 240, 248, 263, 264, 267, 286, 294, 304, 325, 328, 331, 334, 342, 358, 392, 393, 408, 447, 467, 483, 501, 502, 520, 524, 547, 550, 565, 573, 595, 619, 776], "ζ = 1/2": [-379, 32, 33, 46, 49, 53, 67, 72, 76, 80, 87, 94, 96, 98, 106, 109, 113, 117, 120, 122, 125, 137, 139, 182, 187, 213, 215, 222, 241, 242, 252, 265, 266, 270, 282, 286, 310, 326, 328, 332, 335, 342, 359, 392, 394, 408, 448, 474, 485, 502, 507, 516, 523, 542, 547, 568, 575, 596, 622, 776]}}, "density_of_states": {"bin_width_cm-1": 40, "percent_of_modes": [1, 10, 15, 8, 6, 7, 7, 8, 7, 3, 4, 3, 4, 7, 5, 2, 0, 0, 0, 1], "percent_imaginary": 1.9}, "mean_frequency_cm-1": null, "zero_point_energy_meV_per_atom": null, "vibrational_entropy_J_per_K_mol_atoms": null, "isochoric_heat_capacity_J_per_K_mol_atoms": null}, "structure": {"cell": {"a": 10.139, "b": 5.908, "c": 10.448, "beta": 110.07}, "sites": [["Ba", "2a", 0, 0, 0], ["Ba", "2a", 0.1463, 0, 0.441], ["Ba", "2a", 0.4092, 0, 0.2364], ["Ba", "2a", 0.557, 0, 0.6808], ["Pa", "2a", 0.2785, 0, 0.8405], ["Ru", "2a", 0.6999, 0, 0.0847], ["Ru", "2a", 0.7778, 0, 0.3392], ["Ru", "2a", 0.8575, 0, 0.5966], ["O", "2a", 0.0559, 0, 0.7228], ["O", "2a", 0.5024, 0, 0.9586], ["O", "2a", 0.6612, 0, 0.4638], ["O", "2a", 0.8966, 0, 0.2163], ["O", "4b", 0.1592, 0.2656, 0.2114], ["O", "4b", 0.247, 0.2546, 0.9735], ["O", "4b", 0.3104, 0.2554, 0.708], ["O", "4b", 0.3973, 0.2706, 0.4692]], "relaxed_in": "r²SCAN", "starting_structure": "a guess, made by putting other elements into another crystal's structure, and relaxing or resizing it with learned potentials"}, "ground_state": {"method": "r²SCAN", "program": "our DFT code", "energy_above_hull_meV_per_atom": 0, "magnetic_order": "antiferromagnetic"}, "notes_on_the_results": {"notes": ["For the interpolation, each force constant is shared among its pair's periodic images, with weights that fall as the seventh power of their distance, and the shares are then adjusted to meet Born and Huang's conditions of rotational invariance and zero stress. That leaves the modes at the superlattice's own wavevectors as they were calculated.", "With so small a gap the electrons are smeared by 0.15 eV, as a metal's are, which can put some of them across it.", "The band gap in r²SCAN is too small for Born charges, so the LO–TO splitting is left out near Γ, and the top of each band of modes may be too low. So may the highest frequency, and any gap between the bands may be too wide or not be real.", "There are imaginary modes at 6 of the 6 wavevectors that were calculated. The lowest calculated mode is 413i cm⁻¹ at the zone-boundary point q = (1, 0, 0). It has 94% of its kinetic energy on O. O moves furthest. So the crystal, as calculated, would distort at 0 K.", "The sums over the modes don't count as values, since they need every mode to be real. With every imaginary mode, which is 1.9% of all, taken as a real one of the same size, the sums over the zone give a mean frequency of 280 cm⁻¹, a zero-point energy of 52.0 meV per atom, and at 298 K an entropy of 25.9 and a heat capacity of 20.8 J/(K·mol of atoms). The lowest gap in the spectrum runs from 370 to 381 cm⁻¹.", "In a magnet with a gap, an imaginary mode of over half the spectrum's highest frequency may mean that the electrons' calculated state is itself unstable, or nearly so, to another order of charges or orbitals. Its size may then be far off, and it needn't show that the real crystal distorts.", "The forces are those of its calculated antiferromagnetic order at 0 K.", "The dispersion's lines are in the reciprocal axes of the conventional cell, and run from Γ up to the wave that doubles the primitive cell. A point with * is interpolated, which is least sure for the lowest branches, and can make a real mode imaginary, or an imaginary one real. Without the LO–TO splitting, its longitudinal modes may be too low at ζ = 0, and any interpolated point is less sure.", "The remaining notes are on the crystal's structure and ground state.", "The crystal's relaxation began in space group R-3m with 20 atoms in the primitive cell, and didn't keep that symmetry.", "The ground state's band edges weren't searched for again with spin–orbit coupling, so its gap with that may be too wide.", "Without a U, the gap in r²SCAN of a compound with moments on an open d shell can be several times too narrow."]}, "run_times": {"this_property": ["Our DFT code, r²SCAN single point, 301 runs (spin-polarised): from 5.2 min (40 atoms, 96 k-points) to 62 min (80 atoms, 48 k-points) on 16 vCPUs, summing to 124 h.", "phonopy, phonon spectrum and thermal properties from given force constants (20 atoms): 3 s on 4 vCPUs (AMD EPYC).", "phonopy, phonon spectrum and thermal properties from given force constants (20 atoms): 11 s on 1 vCPU (Intel Xeon).", "phonopy, phonon density of states from given force constants (20 atoms): 4 s on 1 vCPU (Intel Xeon).", "phonopy, phonon dispersion from given force constants (20 atoms): 1 s on 1 vCPU (Intel Xeon).", "Together these used 1981 vCPU-hours."]}}